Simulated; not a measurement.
{"formula": "Na3ReO4(OH)2", "space_group": "P2_1/m", "property": "effective masses", "method": {"name": "r²SCAN without spin–orbit coupling or phonons, as the bare bands' conductivity masses, averaged over each edge's carriers at 300 K", "program": "The DFT code and BoltzTraP2 26.3.1"}, "notes": ["A carrier's mass is the harmonic mean over directions.", "The distance to the next band is the least at one k-point, among the states within 0.1 eV of the edge.", "Spin–orbit coupling on its heavy atoms can change the masses markedly.", "Coordinates of k are in the reciprocal axes of the conventional cell.", "The remaining notes are on the crystal's structure and ground state.", "The gap in r²SCAN is typically 20 to 30% too narrow, by our tests."], "caution": "Some of these results are doubtful; see the notes after them.", "values": {"electron_mass_mₑ": 7.2, "electron_masses_by_direction_mₑ": {"along c": 3.3, "along b": 13, "normal to the bc plane": 26}, "electron_density_of_states_mass_mₑ": 12, "effective_density_of_conduction_states_at_300_K_per_cm3": 1.1e+21, "conduction_bottom_at": "near k = (0.5, 0.39, 0)", "distance_to_the_next_conduction_band_eV": 0.0, "hole_mass_mₑ": 18, "hole_masses_by_direction_mₑ": {"along b": 14, "at 6° from [10−1]": 18, "at 7° from [101]": 28}, "hole_density_of_states_mass_mₑ": 25, "effective_density_of_valence_states_at_300_K_per_cm3": 3.1e+21, "valence_top_at": "zone-boundary point k = (0, 0.5, 0)", "distance_to_the_next_valence_band_eV": 0.0}, "structure": {"cell": {"a": 5.736, "b": 9.235, "c": 5.844, "beta": 117.02}, "sites": [["Na", "2e", 0.0367, 0.25, 0.4907], ["Na", "4f", 0.4467, 0.0784, 0.2542], ["Re", "2e", 0.7767, 0.25, 0.8807], ["O", "2e", 0.1267, 0.25, 0.0152], ["O", "2e", 0.4659, 0.25, 0.5994], ["O", "4f", 0.1761, 0.5846, 0.3595], ["O", "4f", 0.2654, 0.6076, 0.9379], ["H", "4f", 0.0127, 0.5337, 0.2614]], "relaxed_in": "r²SCAN", "starting_structure": "a guess, made by putting other elements into another crystal's structure, and relaxing or resizing it with learned potentials"}, "ground_state": {"method": "r²SCAN", "program": "dft", "energy_above_hull_meV_per_atom": 0, "magnetic_order": "none"}, "notes_on_the_results": {"notes": ["Two bands meet at the valence top, to within 5 meV."], "on_the_method": {"known_error": "We have no test on bands as narrow as its electrons' and holes', whose masses depend strongly on the functional, and whose real carriers often hop as small polarons."}}, "run_times": {"this_property": ["r²SCAN single point with band energies, 5 runs (24 atoms, 32 k-points): from 9 s (bands at 64 k-points) to 26 s (bands at 320 k-points) on 16 vCPUs (Intel Xeon), summing to 95 s.", "r²SCAN single point with band energies (24 atoms, 32 k-points, bands at 2 k-points): 26 s on 4 vCPUs (Intel Xeon).", "BoltzTraP2, band interpolation and Boltzmann transport (24 atoms, 11 bands, 489 irreducible k-points): 8 s on 4 vCPUs (AMD EPYC).", "Together these used 28 vCPU-minutes."]}}